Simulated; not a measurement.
{"series": "Defects on a site of C in diamond, at the charge -1", "what_changes": "the guest", "about": "These values are gathered from the members' own records, and the series may have further members that aren't given here. A pair of members is compared in the methods that have both. The methods disagree on it if two put it in opposite orders, each by more than any stated margin, and it's otherwise too close to tell if one is within that margin. Signs are counted likewise. A percentage is null where the mean size is within the margin. Agreement between methods doesn't show that they're right.", "quantities": [{"quantity": "the relaxation volume with the Fermi level tied to the valence band's edge, in Å³", "methods_and_checks": ["Plane-wave PAW DFT, from supercells' stresses, with each method on its own lattice. Against measurements, and as a share of their mean size, HSE06 missed the volumes of 12 dopants in Si, Ge, GaAs and diamond by 20% on average, the pressure shifts of 16 levels in Si, Ge, GaAs and InP by 19%, and the traceless dipoles of 6 defects in Si and diamond by 26%, with every clear sign right. Most of those levels' shifts are largely the band's own. No other host was checked, and so no oxide or nitride."], "members": [{"member": "Ag on a site of C", "HSE06": 14.2, "DD-r²SCAN": 14.3, "r²SCAN": 14.6}, {"member": "Al on a site of C", "HSE06": 10.1, "DD-r²SCAN": 10.2, "r²SCAN": 10.3}, {"member": "Au on a site of C", "HSE06": 15.8, "DD-r²SCAN": 16.1, "r²SCAN": 16.4}, {"member": "B on a site of C", "HSE06": 1.8, "DD-r²SCAN": 1.8, "r²SCAN": 1.8}, {"member": "Be on a site of C", "HSE06": 4.1, "DD-r²SCAN": 4.2, "r²SCAN": 4.1}, {"member": "Cd on a site of C", "HSE06": 15.3, "DD-r²SCAN": 15.5, "r²SCAN": 15.8}, {"member": "Cl on a site of C", "HSE06": 12.1, "DD-r²SCAN": 12.4, "r²SCAN": 12.7}, {"member": "Co on a site of C", "HSE06": 8.6, "DD-r²SCAN": 8.7, "r²SCAN": 8.7}, {"member": "Cr on a site of C", "HSE06": 10.1, "DD-r²SCAN": 10.1, "r²SCAN": 10.2}, {"member": "Cu on a site of C", "HSE06": 9.2, "DD-r²SCAN": 9.2, "r²SCAN": 9.3}, {"member": "F on a site of C", "HSE06": 7.2, "DD-r²SCAN": 7.2, "r²SCAN": 7.3}, {"member": "Fe on a site of C", "HSE06": 8.6, "DD-r²SCAN": 8.7, "r²SCAN": 8.7}, {"member": "Ga on a site of C", "HSE06": 10.8, "DD-r²SCAN": 10.8, "r²SCAN": 11.0}, {"member": "Hf on a site of C", "HSE06": 16.3, "DD-r²SCAN": 16.5, "r²SCAN": 16.7}, {"member": "Hg on a site of C", "HSE06": 17.0, "DD-r²SCAN": 17.3, "r²SCAN": 17.6}, {"member": "In on a site of C", "HSE06": 16.3, "DD-r²SCAN": 16.5, "r²SCAN": 16.8}, {"member": "Ir on a site of C", "HSE06": 14.1, "DD-r²SCAN": 14.3, "r²SCAN": 14.6}, {"member": "Li on a site of C", "HSE06": 5.5, "DD-r²SCAN": 5.6, "r²SCAN": 5.6}, {"member": "Mg on a site of C", "HSE06": 10.8, "DD-r²SCAN": 10.9, "r²SCAN": 11.0}, {"member": "Mn on a site of C", "HSE06": 9.0, "DD-r²SCAN": 9.0, "r²SCAN": 9.1}, {"member": "Mo on a site of C", "HSE06": 14.2, "DD-r²SCAN": 14.5, "r²SCAN": 14.7}, {"member": "N on a site of C", "HSE06": 2.4, "DD-r²SCAN": 2.4, "r²SCAN": 2.4}, {"member": "Na on a site of C", "HSE06": 10.5, "DD-r²SCAN": 10.5, "r²SCAN": 10.8}, {"member": "Nb on a site of C", "HSE06": 15.3, "DD-r²SCAN": 15.6, "r²SCAN": 15.8}, {"member": "Ni on a site of C", "HSE06": 8.8, "DD-r²SCAN": 8.9, "r²SCAN": 9.0}, {"member": "O on a site of C", "HSE06": 4.7, "DD-r²SCAN": 4.8, "r²SCAN": 4.9}, {"member": "Os on a site of C", "HSE06": 14.2, "DD-r²SCAN": 14.5, "r²SCAN": 14.7}, {"member": "Pd on a site of C", "HSE06": 13.3, "DD-r²SCAN": 13.5, "r²SCAN": 13.7}, {"member": "Pt on a site of C", "HSE06": 15.0, "DD-r²SCAN": 15.2, "r²SCAN": 15.5}, {"member": "Re on a site of C", "HSE06": 14.5, "DD-r²SCAN": 14.7, "r²SCAN": 15.0}, {"member": "Rh on a site of C", "HSE06": 12.6, "DD-r²SCAN": 12.8, "r²SCAN": 13.1}, {"member": "Ru on a site of C", "HSE06": 12.6, "DD-r²SCAN": 12.8, "r²SCAN": 13.1}, {"member": "Sc on a site of C", "HSE06": 13.6, "DD-r²SCAN": 13.7, "r²SCAN": 13.8}, {"member": "Tc on a site of C", "HSE06": 13.1, "DD-r²SCAN": 13.3, "r²SCAN": 13.6}, {"member": "Ti on a site of C", "HSE06": 12.4, "DD-r²SCAN": 12.5, "r²SCAN": 12.6}, {"member": "W on a site of C", "HSE06": 15.3, "DD-r²SCAN": 15.5, "r²SCAN": 15.7}, {"member": "Y on a site of C", "HSE06": 17.2, "DD-r²SCAN": 17.4, "r²SCAN": 17.7}, {"member": "Zn on a site of C", "HSE06": 10.2, "DD-r²SCAN": 10.2, "r²SCAN": 10.3}, {"member": "Zr on a site of C", "HSE06": 16.3, "DD-r²SCAN": 16.6, "r²SCAN": 16.8}, {"member": "a vacancy of C", "HSE06": 0.7, "DD-r²SCAN": 0.7, "r²SCAN": 0.7}, {"member": "vanadium on a site of C", "HSE06": 11.3, "DD-r²SCAN": 11.4, "r²SCAN": 11.4}], "agreement": {"margin": 0.7, "all methods": {"on_each_member's_sign": {"agree": 40, "disagree": 0, "too_close_to_tell": 1}, "on_each_pair's_order": {"agree": 736, "disagree": 0, "too_close_to_tell": 84}}, "DD-r²SCAN against HSE06": {"on_each_member's_sign": {"agree": 40, "disagree": 0, "too_close_to_tell": 1}, "on_each_pair's_order": {"agree": 741, "disagree": 0, "too_close_to_tell": 79}, "mean_difference": 0.139, "mean_absolute_difference_as_percent_of_the_mean_size": 1.2, "mean_absolute_difference_in_changes_between_members_as_percent_of_their_mean_size": 2.4}, "r²SCAN against HSE06": {"on_each_member's_sign": {"agree": 40, "disagree": 0, "too_close_to_tell": 1}, "on_each_pair's_order": {"agree": 738, "disagree": 0, "too_close_to_tell": 82}, "mean_difference": 0.305, "mean_absolute_difference_as_percent_of_the_mean_size": 2.7, "mean_absolute_difference_in_changes_between_members_as_percent_of_their_mean_size": 4.7}}}]}